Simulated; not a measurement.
{"series": "Adsorption of Sn(NMe2)4 on the Cl-ended (100) faces of Si and Ge", "what_changes": "the share of Ge", "about": "These values are gathered from the members' own records, and the series may have further members that aren't given here. A pair of members is compared in the methods that have both. The methods disagree on it if two put it in opposite orders, each by more than any stated margin, and it's otherwise too close to tell if one is within that margin. Signs are counted likewise. A percentage is null where the mean size is within the margin. Agreement between methods doesn't show that they're right.", "quantities": [{"quantity": "adsorption energy, in eV", "methods_and_checks": ["Plane-wave PAW DFT, with one adsorbate in a periodic slab's cell. A learned potential proposed the poses, r²SCAN+rVV10 relaxed the best, and the other functionals took its lowest structure, which they relaxed again on metals and left as it was elsewhere, so another form may be lower in them. Each value is for the lowest structure found in which the adsorbate stays whole, counted from the clean slab and the free adsorbate, and is negative for binding. A member that reacted in every start, or in effect in its lowest structure, is missing. Reactions weren't searched for and no barrier was calculated, so a member with no remark on a lower product may be only metastable too. Members can also differ in their cell, as each one's coverage shows, and unlike surfaces in their slab's thickness and in how fully they're ended."], "members": [{"member": "Si(100)-(2×1), with one Cl on each dimer atom", "note": "0.8 per nm²; no bond to the surface; the search also met a lower product of a reaction, at -0.74 eV in r²SCAN+rVV10; its class is unchecked against measurements; its own record has a doubt", "r²SCAN+rVV10": -0.58, "rev-vdW-DF2": -0.54, "RPBE-D3": -0.54, "HSE06-D3": -0.62}, {"member": "Si₀.₅Ge₀.₅(100)-(2×1), with one Cl on each dimer atom", "note": "0.8 per nm²; no bond to the surface; its class is unchecked against measurements; its own record has a doubt", "r²SCAN+rVV10": -0.6, "rev-vdW-DF2": -0.55, "RPBE-D3": -0.56, "HSE06-D3": -0.63}, {"member": "Ge(100)-(2×1), with one Cl on each dimer atom", "note": "0.8 per nm²; no bond to the surface; the search also met a lower product of a reaction, at -1.25 eV in r²SCAN+rVV10; its class is unchecked against measurements; its own record has a doubt", "r²SCAN+rVV10": -0.62, "rev-vdW-DF2": -0.61, "RPBE-D3": -0.59, "HSE06-D3": -0.62}], "agreement": {"margin": 0.05, "all methods": {"on_each_member's_sign": {"agree": 3, "disagree": 0}, "on_each_pair's_order": {"agree": 0, "disagree": 0, "too_close_to_tell": 3}}, "rev-vdW-DF2 against r²SCAN+rVV10": {"on_each_member's_sign": {"agree": 3, "disagree": 0}, "on_each_pair's_order": {"agree": 0, "disagree": 0, "too_close_to_tell": 3}, "mean_difference": 0.0333, "mean_absolute_difference_as_percent_of_the_mean_size": 5.6, "mean_absolute_difference_in_changes_between_members_as_percent_of_their_mean_size": null}, "RPBE-D3 against r²SCAN+rVV10": {"on_each_member's_sign": {"agree": 3, "disagree": 0}, "on_each_pair's_order": {"agree": 0, "disagree": 0, "too_close_to_tell": 3}, "mean_difference": 0.0367, "mean_absolute_difference_as_percent_of_the_mean_size": 6.1, "mean_absolute_difference_in_changes_between_members_as_percent_of_their_mean_size": null}, "HSE06-D3 against r²SCAN+rVV10": {"on_each_member's_sign": {"agree": 3, "disagree": 0}, "on_each_pair's_order": {"agree": 0, "disagree": 0, "too_close_to_tell": 3}, "mean_difference": -0.0233, "mean_absolute_difference_as_percent_of_the_mean_size": 3.9, "mean_absolute_difference_in_changes_between_members_as_percent_of_their_mean_size": null}}}]}